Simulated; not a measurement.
{"series": "Adsorption of the compounds MF3 on hydroxylated β-Ga₂O₃(010), with 5.8 terminal OH and 5.8 bridging OH per nm²", "what_changes": "the central atom M", "about": "These values are gathered from the members' own records, and the series may have further members that aren't given here. A pair of members is compared in the methods that have both. The methods disagree on it if two put it in opposite orders, each by more than any stated margin, and it's otherwise too close to tell if one is within that margin. Signs are counted likewise. A percentage is null where the mean size is within the margin. Agreement between methods doesn't show that they're right.", "quantities": [{"quantity": "adsorption energy, in eV", "methods_and_checks": ["Plane-wave PAW DFT, with one adsorbate in a periodic slab's cell. A learned potential proposed the poses, r²SCAN+rVV10 relaxed the best, and the other functionals took its lowest structure, which they relaxed again on metals and left as it was elsewhere, so another form may be lower in them. Each value is for the lowest structure found in which the adsorbate stays whole, counted from the clean slab and the free adsorbate, and is negative for binding. A member that reacted in every start, or in effect in its lowest structure, is missing. Reactions weren't searched for and no barrier was calculated, so a member with no remark on a lower product may be only metastable too. Members can also differ in their cell, as each one's coverage shows, and unlike surfaces in their slab's thickness and in how fully they're ended."], "members": [{"member": "BF3", "note": "0.7 per nm²; B bonded to the surface's O at 1.45 Å, hydrogen-bonded, with 1 O–H bond of the slab opened; counted from a metastable form of the clean slab; its class is unchecked against measurements", "r²SCAN+rVV10": -1.67, "rev-vdW-DF2": -1.33, "RPBE-D3": -1.0, "HSE06-D3": -1.45, "ωB97M-V": -1.62}, {"member": "NF3", "note": "0.7 per nm²; hydrogen-bonded; counted from a metastable form of the clean slab; the search also met a lower product of a reaction, at -4.50 eV in r²SCAN+rVV10; its class is unchecked against measurements", "r²SCAN+rVV10": -0.37, "rev-vdW-DF2": -0.23, "RPBE-D3": -0.15, "HSE06-D3": -0.19, "ωB97M-V": -0.34}, {"member": "ClF3", "note": "0.7 per nm²; F bonded to the surface's Ga at 1.93 Å, with 1 Cl–F bond much stretched; counted from a metastable form of the clean slab; the search also met a lower product of a reaction, at -2.56 eV in r²SCAN+rVV10; its class is unchecked against measurements; its own record has a doubt", "r²SCAN+rVV10": -1.27, "rev-vdW-DF2": -1.13, "RPBE-D3": -0.94, "HSE06-D3": -0.92, "ωB97M-V": -0.92}], "agreement": {"margin": 0.05, "all methods": {"on_each_member's_sign": {"agree": 3, "disagree": 0}, "on_each_pair's_order": {"agree": 3, "disagree": 0}}, "rev-vdW-DF2 against r²SCAN+rVV10": {"on_each_member's_sign": {"agree": 3, "disagree": 0}, "on_each_pair's_order": {"agree": 3, "disagree": 0}, "mean_difference": 0.207, "mean_absolute_difference_as_percent_of_the_mean_size": 18.7, "mean_absolute_difference_in_changes_between_members_as_percent_of_their_mean_size": 15.4}, "RPBE-D3 against r²SCAN+rVV10": {"on_each_member's_sign": {"agree": 3, "disagree": 0}, "on_each_pair's_order": {"agree": 3, "disagree": 0}, "mean_difference": 0.407, "mean_absolute_difference_as_percent_of_the_mean_size": 36.9, "mean_absolute_difference_in_changes_between_members_as_percent_of_their_mean_size": 34.6}, "HSE06-D3 against r²SCAN+rVV10": {"on_each_member's_sign": {"agree": 3, "disagree": 0}, "on_each_pair's_order": {"agree": 3, "disagree": 0}, "mean_difference": 0.25, "mean_absolute_difference_as_percent_of_the_mean_size": 22.7, "mean_absolute_difference_in_changes_between_members_as_percent_of_their_mean_size": 13.1}, "ωB97M-V against r²SCAN+rVV10": {"on_each_member's_sign": {"agree": 3, "disagree": 0}, "on_each_pair's_order": {"agree": 3, "disagree": 0}, "mean_difference": 0.143, "mean_absolute_difference_as_percent_of_the_mean_size": 13.0, "mean_absolute_difference_in_changes_between_members_as_percent_of_their_mean_size": 24.6}}}]}